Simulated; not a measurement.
{"material": "amorphous Si₇₈Mg₂₂ oxide", "family": "silicate, aluminate and oxynitride glasses", "design": {"Al": 0, "Mg": 22, "Sr": 0, "La": 0, "Y": 0, "Sc": 0, "Ta": 0, "Ti": 0, "nitrogen": 0}, "nominal_atomic_percent": {"Si": 28.06, "Mg": 7.91, "O": 64.03}, "method": "One small cell of this glass, which a learned potential quenched from the melt. r²SCAN in the DFT code relaxed the atoms without spin, in a cell whose volume the potential had set, and HSE06 was run on the result. A gap lies between a cell's highest filled and lowest empty levels at Γ, so tail and defect states count. The formation energy is from the elements' crystals and O₂ and N₂ molecules, with no correction. The quench is many orders of magnitude faster than any real melt's, and the glass has no hydrogen or pores, so a deposited film may be denser or lighter. This composition may crystallise or unmix when it is really melted.", "check_against_measurements": "None of these values has been checked against measurements.", "atoms_in_the_cell": {"Mg": 6, "O": 52, "Si": 23}, "shows_crystalline_order": false, "formation_energy_ev_per_atom": -2.916, "r2scan_gap_ev": 4.901, "hse06_gap_ev": 5.988, "relaxation": {"converged": true, "steps": 7, "energy_change_ev": -0.079, "largest_force_left_ev_per_angstrom": 0.039}, "structure_from_the_learned_potential": {"cubic_cell_side_angstrom": 10.545, "positions_angstrom": {"Mg": [[6.638, 10.506, 9.477], [5.584, 2.734, 7.853], [7.728, 8.44, 7.677], [0.493, 1.104, 6.913], [3.383, 0.815, 9.607], [8.789, 2.381, 5.341]], "O": [[3.26, 1.146, 1.148], [4.818, 1.294, 3.014], [2.333, 9.536, 9.147], [2.265, 7.686, 3.288], [0.382, 7.844, 9.626], [6.799, 4.193, 0.314], [4.426, 1.117, 7.878], [1.193, 9.648, 6.703], [8.517, 6.426, 9.4], [9.533, 2.252, 9.746], [10.426, 9.5, 4.395], [8.423, 4.068, 8.21], [6.193, 4.159, 2.896], [8.083, 6.303, 6.816], [7.823, 2.402, 1.845], [10.328, 6.88, 2.772], [0.578, 7.338, 5.358], [8.611, 4.904, 2.12], [5.345, 2.907, 5.115], [4.267, 4.811, 0.178], [0.964, 2.169, 0.811], [2.256, 2.867, 3.075], [2.076, 7.347, 7.725], [5.059, 0.204, 0.003], [8.093, 7.324, 1.384], [10.464, 1.472, 4.927], [9.253, 1.829, 7.172], [1.671, 9.02, 1.115], [5.143, 0.31, 5.456], [9.192, 0.424, 2.728], [6.104, 5.433, 5.227], [10.511, 5.73, 8.011], [7.233, 1.352, 4.173], [1.433, 1.554, 8.738], [6.107, 6.611, 10.207], [0.067, 10.447, 10.201], [8.461, 4.217, 5.189], [9.291, 8.874, 6.762], [3.789, 9.233, 6.963], [3.449, 7.185, 0.936], [5.568, 4.497, 8.494], [6.593, 0.029, 1.927], [8.09, 6.647, 4.074], [1.385, 5.261, 4.117], [7.578, 8.774, 9.68], [1.299, 0.515, 2.861], [7.106, 1.799, 8.708], [2.236, 5.018, 1.729], [3.887, 4.769, 3.907], [1.953, 5.716, 9.786], [4.102, 9.404, 2.192], [6.284, 9.749, 7.602]], "Si": [[1.076, 6.609, 8.788], [7.36, 3.929, 1.785], [10.49, 0.403, 3.723], [5.701, 5.032, 9.98], [1.058, 9.191, 10.206], [0.391, 1.51, 9.986], [8.89, 5.584, 8.092], [2.908, 8.351, 1.939], [10.536, 8.783, 5.817], [0.99, 6.823, 3.868], [4.829, 0.256, 1.643], [2.454, 4.449, 3.219], [5.381, 4.348, 4.278], [8.776, 6.46, 2.594], [7.74, 5.616, 5.31], [2.984, 5.7, 0.496], [8.553, 2.466, 8.479], [7.7, 0.98, 2.579], [2.377, 8.911, 7.601], [1.987, 1.694, 1.989], [4.951, 10.381, 6.995], [5.575, 1.429, 4.41], [7.561, 7.336, 10.381]]}}, "structure_relaxed_by_dft": {"cubic_cell_side_angstrom": 10.545, "positions_angstrom": {"Mg": [[6.651, 10.53, 9.518], [5.568, 2.767, 7.956], [7.722, 8.476, 7.688], [0.481, 1.094, 6.932], [3.358, 0.826, 9.607], [8.79, 2.353, 5.346]], "O": [[3.234, 1.119, 1.158], [4.819, 1.293, 3.005], [2.304, 9.563, 9.138], [2.272, 7.676, 3.275], [0.403, 7.84, 9.639], [6.808, 4.213, 0.322], [4.41, 1.16, 7.891], [1.185, 9.636, 6.677], [8.484, 6.451, 9.374], [9.503, 2.234, 9.772], [10.435, 9.433, 4.354], [8.468, 4.07, 8.208], [6.252, 4.136, 2.905], [8.08, 6.294, 6.794], [7.835, 2.369, 1.797], [10.357, 6.85, 2.765], [0.581, 7.299, 5.355], [8.66, 4.867, 2.121], [5.335, 2.927, 5.091], [4.271, 4.814, 0.189], [0.958, 2.171, 0.818], [2.249, 2.858, 3.079], [2.084, 7.358, 7.721], [5.044, 0.239, 10.539], [8.123, 7.299, 1.389], [10.452, 1.407, 4.956], [9.238, 1.809, 7.189], [1.685, 9.04, 1.116], [5.166, 0.349, 5.481], [9.183, 0.418, 2.744], [6.089, 5.454, 5.208], [10.506, 5.772, 7.988], [7.224, 1.368, 4.154], [1.402, 1.565, 8.749], [6.103, 6.642, 10.252], [0.049, 10.45, 10.221], [8.417, 4.175, 5.21], [9.29, 8.846, 6.736], [3.785, 9.284, 6.98], [3.424, 7.183, 0.918], [5.593, 4.547, 8.522], [6.585, 0.01, 1.904], [8.129, 6.601, 4.068], [1.415, 5.246, 4.115], [7.59, 8.797, 9.709], [1.28, 0.514, 2.866], [7.099, 1.832, 8.733], [2.198, 5.015, 1.701], [3.915, 4.774, 3.809], [1.967, 5.697, 9.751], [4.114, 9.387, 2.185], [6.279, 9.795, 7.634]], "Si": [[1.082, 6.618, 8.778], [7.396, 3.913, 1.78], [10.479, 0.362, 3.729], [5.71, 5.066, 10.009], [1.052, 9.199, 10.215], [0.371, 1.516, 10.003], [8.885, 5.599, 8.077], [2.912, 8.346, 1.929], [10.535, 8.743, 5.801], [1.011, 6.805, 3.864], [4.816, 0.254, 1.636], [2.462, 4.447, 3.183], [5.397, 4.358, 4.247], [8.806, 6.421, 2.588], [7.732, 5.588, 5.302], [2.974, 5.697, 0.48], [8.555, 2.473, 8.487], [7.683, 0.965, 2.573], [2.369, 8.933, 7.599], [1.969, 1.683, 1.995], [4.95, 10.429, 7.019], [5.573, 1.452, 4.406], [7.566, 7.35, 10.4]]}}, "run_times": ["a learned potential's quench at 7 K/ps in LAMMPS, 4 melts to a run, 4 runs (398 to 400 atoms): 3,291 to 4,667 s each on 4 vCPUs (AMD EPYC, Intel Xeon).", "a learned potential's quench of 6 small cells in LAMMPS (78 atoms): 223 s on 4 vCPUs (AMD EPYC).", "r²SCAN relaxation, 6 runs (78 to 81 atoms): 28 to 48 s each on 16 vCPUs (Intel Xeon).", "r²SCAN single point, 6 runs (78 to 81 atoms): 6 to 16 s each on 16 vCPUs (AMD EPYC, Intel Xeon).", "HSE06 single point, 6 runs (78 to 81 atoms): 14 to 29 s each on 16 vCPUs (AMD EPYC, Intel Xeon)."]}